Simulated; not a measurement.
{"title": "Ordered monolayers of R–NH₂ (R = phenyl) on bare wurtzite ZnO(10-10)", "method": "Plane-wave PAW DFT in VASP 6.6.1, at 0 K with no vibrations. rev-vdW-DF2 relaxed the structures, and r²SCAN+rVV10, optB88-vdW and BEEF-vdW are single points on those. The three vdW-DFs use VASP's recommended PAW datasets at 500 eV, and r²SCAN+rVV10 harder ones at 600 eV. The single points have real-space projectors, a dipole correction and on a metal a finer mesh of k-points than the relaxations. Smearing is Gaussian, of 0.15 eV on a metal and otherwise 0.03, and energies are extrapolated to none. At each density, rigid molecules with extended chains were packed from random starts, the learned potential PET-MAD-S with D3 relaxed and varied the best of those, and DFT relaxed the lowest few. The free molecule is the lowest of up to four conformers, with its chain extended. A second search on the potential began from the lowest arrangements of the heads and their protons that it had found with ethyl tails.", "known_errors": "This kind of calculation missed our marks against measured monolayers, each of which was compared at its measured density, or else at the one with the lowest energy per molecule. For 33 layers the change of work function was off by 0.5 to 0.6 eV (69 to 87%, by the functional), mostly too negative, which is about as poor as guessing one value. Only 8 of those were measured from a clean face, and there rev-vdW-DF2 was off by 0.4 eV (56%). The tilts of 22 were off by 23° (109%), mostly too large. The thicknesses of 13 were off by 18%, and the densities of 18 by 19%, both mostly too small. The energies are unchecked. A second, harder search of 55 random layers found a packing over 0.1 eV lower for 3 of them, by up to 0.3 eV (16%). It moved their changes of work function, which depend strongly on the packing, by about 0.14 eV (12%) on average, and by up to 1.6 eV. Finer k-points moved 16 layers' energies by at most 0.02 eV (0.3% on average). The layer is a perfect crystal with at most three molecules in its cell, on a flat face. So small a cell can space the heads unevenly, which overstates a layer's crowding. A real layer has disordered chains, domains and pinholes, and may rebuild the face, as thiolates do on Cu, Ag and Au by binding adatoms. The search started from the stated form of the head, with acidic protons free to move, so another form may be lower. No barrier to forming the layer, or to its falling apart, was calculated. The energies leave out the entropy that a gas loses on binding, and any solvent, so they don't by themselves say which density forms. ", "face": {"name": "bare wurtzite ZnO(10-10)", "made": "The slab was cut from the bulk crystal, with 4 bilayers, of which the lowest 2 are held. Its back is bare and relaxed. It keeps the lattice constants of r²SCAN+rVV10, and was relaxed again in each layer's own cell."}, "molecule": {"formula": "C₆H₇N", "smiles": "Nc1ccccc1", "R": "phenyl"}, "equation": "R–NH₂ → RNH₂*", "notation": "* marks what is on the face, and a negative energy is downhill from the clean face and the gas. A tilt is from the face's normal, and the thickness runs from the clean face's highest atom to each molecule's highest, both other than H, and is averaged over the cell's molecules. The change of work function is that of the vacuum level over the face, against that under the slab. It leaves out band bending.", "layers": [{"molecules_per_nm²": 3.98, "area_per_molecule_Å²": 25.1, "molecules_in_the_cell": 2, "k_points": "2×3", "energy_of_the_equation_per_molecule_eV": {"rev-vdW-DF2": -1.57, "r²SCAN+rVV10": -1.69, "optB88-vdW": -1.77, "BEEF-vdW": -1.25}, "energy_per_area_in_rev-vdW-DF2_eV_per_nm²": -6.2, "change_of_work_function_eV": {"rev-vdW-DF2": -1.92, "r²SCAN+rVV10": -1.9, "optB88-vdW": -1.93, "BEEF-vdW": -1.89}, "tilt_of_each_tail_degrees": [47, 25], "thickness_Å": 5.0, "each_molecule's_bonds_to_the_face_Å": ["N–Zn 2.11", "N–Zn 2.11"], "packings_relaxed_with_the_potential": 236, "DFT's_other_packings_above_it_eV_per_molecule": [0.06, 0.11]}, {"molecules_per_nm²": 2.98, "area_per_molecule_Å²": 33.5, "molecules_in_the_cell": 1, "k_points": "3×3", "energy_of_the_equation_per_molecule_eV": {"rev-vdW-DF2": -1.65, "r²SCAN+rVV10": -1.79, "optB88-vdW": -1.85, "BEEF-vdW": -1.34}, "energy_per_area_in_rev-vdW-DF2_eV_per_nm²": -4.9, "change_of_work_function_eV": {"rev-vdW-DF2": -1.51, "r²SCAN+rVV10": -1.5, "optB88-vdW": -1.52, "BEEF-vdW": -1.47}, "tilt_of_each_tail_degrees": [53], "thickness_Å": 4.3, "each_molecule's_bonds_to_the_face_Å": ["N–Zn 2.09"], "packings_relaxed_with_the_potential": 209, "DFT's_other_packings_above_it_eV_per_molecule": [0.01, 0.08]}, {"molecules_per_nm²": 2.39, "area_per_molecule_Å²": 41.9, "molecules_in_the_cell": 2, "k_points": "2×2", "energy_of_the_equation_per_molecule_eV": {"rev-vdW-DF2": -1.68, "r²SCAN+rVV10": -1.83, "optB88-vdW": -1.88, "BEEF-vdW": -1.32}, "energy_per_area_in_rev-vdW-DF2_eV_per_nm²": -4.0, "change_of_work_function_eV": {"rev-vdW-DF2": -1.56, "r²SCAN+rVV10": -1.56, "optB88-vdW": -1.57, "BEEF-vdW": -1.52}, "tilt_of_each_tail_degrees": [68, 59], "thickness_Å": 3.8, "each_molecule's_bonds_to_the_face_Å": ["N–Zn 2.13", "N–Zn 2.11"], "packings_relaxed_with_the_potential": 239, "DFT's_other_packings_above_it_eV_per_molecule": [0.01, 0.03, 0.1]}], "between_the_densities": {"molecules_per_nm²_with_the_lowest_energy_per_molecule": {"rev-vdW-DF2": 2.39, "r²SCAN+rVV10": 2.39, "optB88-vdW": 2.39, "BEEF-vdW": 2.98}, "one_density_is_within_0.05_eV_of_the_lowest_in_every_method": true, "energy_of_each_added_molecule_eV": {"from 2.39 to 2.98 per nm²": {"rev-vdW-DF2": -1.5, "r²SCAN+rVV10": -1.6, "optB88-vdW": -1.7, "BEEF-vdW": -1.4}, "from 2.98 to 3.98 per nm²": {"rev-vdW-DF2": -1.3, "r²SCAN+rVV10": -1.4, "optB88-vdW": -1.5, "BEEF-vdW": -1.0}}, "note": "An added molecule's energy is a small difference between two layers, which magnifies their errors several times."}, "structure_of_one_layer": {"molecules_per_nm²": 3.98, "cell_Å": [[-6.451, 5.196, 0.0], [-3.226, -5.196, 0.0], [0.0, 0.0, 36.0]], "atoms_Å": ["Zn -8.07 0.16 1.34 held", "O -4.84 1.97 1.00 held", "Zn -3.23 2.58 1.82 held", "O -6.46 -0.66 1.96 held", "Zn -6.45 5.18 3.88 held", "O -6.45 1.94 3.77 held", "Zn -4.84 2.56 4.68 held", "O -8.06 -0.67 4.76 held", "Zn -8.07 -0.05 6.66", "O -4.84 1.94 6.59", "Zn -6.47 2.55 7.53", "O -6.45 4.53 7.63", "Zn -6.43 -0.07 9.53", "O -6.46 1.93 9.44", "Zn -4.82 2.71 10.07", "O -8.07 -0.65 10.50", "Zn -4.84 0.16 1.34 held", "O -4.84 -3.22 1.00 held", "Zn -3.23 -2.62 1.82 held", "O -3.23 -0.66 1.96 held", "Zn -6.45 -0.02 3.88 held", "O -3.22 1.94 3.77 held", "Zn -4.84 -2.64 4.68 held", "O -4.84 -0.67 4.76 held", "Zn -4.84 -0.05 6.66", "O -4.82 -3.26 6.58", "Zn -3.20 2.54 7.53", "O -6.46 -0.67 7.61", "Zn -3.24 -0.10 9.53", "O -3.20 1.91 9.44", "Zn -4.86 -2.55 10.42", "O -4.85 -0.65 10.47", "Zn -1.62 0.16 1.34 held", "O -8.07 1.97 1.00 held", "Zn -6.45 2.58 1.82 held", "O -6.46 4.54 1.96 held", "Zn -3.23 -0.02 3.88 held", "O -3.22 -3.26 3.77 held", "Zn -8.06 2.56 4.68 held", "O -1.61 -0.67 4.76 held", "Zn -1.61 -0.05 6.66", "O -8.08 1.93 6.59", "Zn -3.23 -2.65 7.60", "O -3.22 -0.67 7.61", "Zn -6.47 5.15 9.56", "O -3.22 -3.25 9.50", "Zn -1.62 -2.57 10.42", "O -1.62 -0.65 10.51", "N -4.91 -3.71 12.18", "C -5.96 -3.50 13.12", "C -5.82 -2.50 14.09", "C -6.83 -2.29 15.04", "C -7.98 -3.08 15.02", "C -8.12 -4.06 14.04", "C -7.13 -4.27 13.08", "H -4.00 -3.58 12.64", "H -4.92 -4.67 11.71", "H -4.91 -1.89 14.11", "H -6.70 -1.51 15.79", "H -8.77 -2.93 15.77", "H -9.01 -4.70 14.04", "H -7.27 -5.04 12.31", "N -7.64 1.50 12.15", "C -8.20 1.78 13.44", "C -8.73 0.75 14.23", "C -9.25 1.04 15.49", "C -9.24 2.36 15.97", "C -8.73 3.38 15.17", "C -8.22 3.10 13.91", "H -6.61 1.60 12.20", "H -7.83 0.52 11.79", "H -8.70 -0.28 13.86", "H -9.65 0.23 16.11", "H -9.65 2.58 16.96", "H -8.76 4.42 15.53", "H -7.83 3.90 13.26"]}, "run_times": ["rev-vdW-DF2 relaxation of a molecule in VASP, with the learned potential PET-MAD-S choosing the steps (14 atoms): 173 s on 32 vCPUs (AMD EPYC).", "single points of a molecule in VASP, in rev-vdW-DF2, optB88-vdW, BEEF-vdW (14 atoms): 214 s on 32 vCPUs (AMD EPYC).", "single points of a molecule in VASP, in r²SCAN+rVV10 (14 atoms): 139 s on 32 vCPUs (AMD EPYC).", "search over packings with the learned potential PET-MAD-S and D3, 12 runs (68 to 108 atoms): 185 to 536 s each on 32 vCPUs (AMD EPYC, Intel Xeon).", "rev-vdW-DF2 relaxation in VASP, with the learned potential PET-MAD-S choosing the steps, 10 runs (76 to 108 atoms): 354 to 2,547 s each on 32 vCPUs (AMD EPYC, Intel Xeon).", "rev-vdW-DF2 relaxation in VASP, with the learned potential PET-MAD-S choosing the steps, 9 runs (32 to 48 atoms): 365 to 1,682 s each on 16 vCPUs (AMD EPYC, Intel Xeon).", "single points in VASP, in rev-vdW-DF2, optB88-vdW, BEEF-vdW, 3 runs (76 to 108 atoms): 775 to 1,796 s each on 32 vCPUs (AMD EPYC, Intel Xeon).", "single points in VASP, in r²SCAN+rVV10, 6 runs (32 to 108 atoms): 328 to 1,917 s each on 32 vCPUs (AMD EPYC, Intel Xeon).", "single points in VASP, in rev-vdW-DF2, with spin, 2 runs (76 to 108 atoms): 382 to 916 s each on 32 vCPUs (AMD EPYC).", "single points in VASP, in rev-vdW-DF2, optB88-vdW, BEEF-vdW, 3 runs (32 to 48 atoms): 625 to 1,126 s each on 16 vCPUs (AMD EPYC).", "search over packings with the learned potential PET-MAD-S and D3, 6 runs (42 to 46 atoms): 218 to 259 s each on 16 vCPUs (AMD EPYC).", "single points in VASP, in rev-vdW-DF2, with spin (46 atoms): 494 s on 16 vCPUs (AMD EPYC)."]}